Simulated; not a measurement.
{"property": "how strain changes a point defect's energies", "host": "bixbyite In2O3", "formula": "In2O3", "defect": "a vacancy of In paired with an interstitial H", "symbol": "v_In–H_i", "method": "Plane-wave PAW DFT, in a supercell of 160 sites with one k-point away from Γ, Gaussian smearing of 0.01 eV and no symmetry, at 0 K and without vibrations, dispersion or spin–orbit coupling. Each charge starts from its own lowest site, structure and spin, which a search of many sites, rebonded shapes and random moves had found in r²SCAN and HSE06, without strain and with an older build. HSE06 relaxed the atoms to 0.005 eV/Å without strain, and to 0.01 at each strain of the series. DD-r²SCAN and r²SCAN each moved the atoms again, without strain. Each method has its own lattice and elastic constants, and its cutoff's middle is 510 eV in HSE06, 570 eV in DD-r²SCAN and 570 eV in r²SCAN. DD-r²SCAN is a dielectric-dependent global hybrid on r²SCAN, whose 23.2% of exact exchange is the inverse of r²SCAN's optical permittivity. Each relaxed cell was searched for lower electronic states. A strained one starts from the unstrained structure and magnetic order, so another form may come lower under strain. Dipoles come from the stress less the perfect supercell's, averaged over the defect's own symmetry. Charged formation energies have Kumagai and Oba's correction, with r²SCAN's static permittivity and its slope in the strain. Their dipoles take the band edge's own slope, in place of the program's estimated offset.", "known_error": "Against measurements, and as a share of their mean size, HSE06 missed the volumes of 12 dopants in Si, Ge, GaAs and diamond by 20% on average, the pressure shifts of 16 levels in Si, Ge, GaAs and InP by 19%, and the traceless dipoles of 6 defects in Si and diamond by 26%, with every clear sign right. Most of those levels' shifts are largely the band's own. No other host was checked, and so no oxide or nitride.", "definitions": "Strain and stress are positive in tension. The conventional cell's a lies along x and its b in the plane of x and y, and tensors are listed as xx, yy, zz, yz, xz and xy. The elastic dipole is minus the formation energy's slope in the strain, with the atoms' chemical potentials fixed. The relaxation volume is that energy's slope in the pressure, where 1 Å³ is 6.24 meV/GPa. It's the crystal's change of volume at a fixed number of sites. An atom's listed neighbours are only its nearest, and may leave out bonds that are over about a tenth longer. So these volumes and the series leave out the new site that a vacancy's atom may take elsewhere, which its formation volume and enthalpy would include. A charged defect's values depend on where its electrons go, and have the Fermi level tied to the valence band's top unless they name the conduction band. Where a strain splits either edge, dipoles and slopes take its mean, while the series takes the highest valence state and the lowest conduction one. Under biaxial strain the crystal is a film on the named plane with a free face, and under uniaxial stress a bar along the named direction with free sides, both by linear elasticity. Slopes are for the printed orientation under each equivalent plane or direction. The series takes at each sign the one that lowers the energy most, as if the defect could turn. The values hold only for the printed form and its copies under the host's symmetry. Any form on an unlike site or along an unlike bond wasn't strained, though it can lie close in energy and have slopes of the other sign.", "notes": ["By the search it can also take the charge +1 and +2, at which it wasn't strained."], "host_crystal": {"space_group": "Ia-3", "a_b_c_Å": {"HSE06": [10.139, 10.139, 10.139], "DD-r²SCAN": [10.079, 10.079, 10.079], "r²SCAN": [10.157, 10.157, 10.157]}, "volume_per_atom_Å3": {"HSE06": 13.03, "DD-r²SCAN": 12.8, "r²SCAN": 13.1}, "bulk_modulus_GPa": {"HSE06": 171, "DD-r²SCAN": 186, "r²SCAN": 169}, "elastic_constants_in_HSE06_GPa": {"C11": 260, "C12": 127, "C44": 67}, "band_gap_eV": {"HSE06": 2.64, "DD-r²SCAN": 3.67, "r²SCAN": 1.67}, "gap_under_pressure_meV_per_GPa": {"HSE06": 37.1, "DD-r²SCAN": 35.6, "r²SCAN": 33.7}, "dipole_to_add_per_unit_charge_for_the_conduction_band_in_HSE06_eV": [6.3, 6.3, 6.3, 0.0, 0.0, 0.0]}, "states": [{"charge": -2, "net_spin_μB": 0, "structure_in_HSE06": {"point_group_within_0.1_Å": "1", "in_words": "One H lies between the sites, with 1 O at 0.98 Å. A site of In, which in the perfect crystal has 6 neighbours at a mean 2.19 Å, is empty, with 2 O at 2.11 to 2.18 Å and 4 O at 2.46 to 2.50 Å from its middle.", "nearest_atoms_Å": ["H 0.62 0.18 0.15", "O 0.97 0.86 0.76", "O 1.00 -1.28 -1.12", "O -1.54 1.57 -1.62", "O -1.54 -1.91 1.33", "O -1.96 1.17 1.44", "O -2.00 -1.52 -1.75"]}, "Bader_charges_and_volumes_in_HSE06": "H +0.64 e and 2.2 Å³; the perfect host's In +1.97 e and 12.1 Å³; the perfect host's O -1.32 e and 13.6 Å³", "elastic_dipole_eV": {"HSE06": [5.7, 1.7, 3.6, -2.2, -0.6, -0.7], "DD-r²SCAN": [5.5, 1.4, 3.4, -2.5, -0.6, -0.7], "r²SCAN": [4.2, 0.5, 2.3, -2.3, -0.6, -0.6]}, "relaxation_volume_Å3": {"HSE06": 3.4, "DD-r²SCAN": 3.0, "r²SCAN": 2.2}, "relaxation_volume_with_the_Fermi_level_at_the_conduction_band_Å3": {"HSE06": -8.5, "DD-r²SCAN": -8.4, "r²SCAN": -8.6}, "slopes_of_the_formation_energy": {"meV_per_%_of_biaxial_strain": {"(0 0 1)": {"HSE06": -38, "DD-r²SCAN": -34, "r²SCAN": -24}, "(0 1 0)": {"HSE06": -76, "DD-r²SCAN": -75, "r²SCAN": -61}, "(1 0 0)": {"HSE06": 3, "DD-r²SCAN": 7, "r²SCAN": 14}}, "meV_per_%_of_strain_under_uniaxial_stress": {"[1 1 0]": {"HSE06": -4, "DD-r²SCAN": -3, "r²SCAN": 0}, "[1 -1 0]": {"HSE06": -22, "DD-r²SCAN": -21, "r²SCAN": -16}, "[1 0 -1]": {"HSE06": -33, "DD-r²SCAN": -34, "r²SCAN": -29}, "[1 0 1]": {"HSE06": -18, "DD-r²SCAN": -18, "r²SCAN": -13}, "[0 1 -1]": {"HSE06": -29, "DD-r²SCAN": -30, "r²SCAN": -26}, "[0 1 1]": {"HSE06": 30, "DD-r²SCAN": 35, "r²SCAN": 36}}}}], "agreement_of_the_methods": "Each of the defect's volumes and slopes has 3 methods. Of the 10 that aren't close to zero, they agree on every sign, and their range is a median 22% of the largest size.", "series_in_HSE06": {"hydrostatic_pressure": {"volume_change_%": [-1.5, 0.0, 1.5], "pressure_GPa": [2.66, 0.0, -2.47], "band_gap_eV": [2.734, 2.637, 2.543], "charge_-2": {"change_in_formation_energy_meV": [46, 0, -66], "mean_distance_from_H_to_its_1_nearest_O_Å": [0.985, 0.981, 0.978], "mean_distance_from_an_empty_site_of_In_to_its_neighbours_Å": [2.339, 2.365, 2.391]}}, "biaxial_strain_on_(0 0 1)_unless_another_is_named": {"strain_%": [-2.0, -1.0, 0.0, 1.0, 2.0], "stress_GPa": [-5.54, -2.7, 0.0, 2.56, 4.99], "volume_change_per_unit_strain": 1.02, "band_gap_eV": [2.72, 2.685, 2.637, 2.558, 2.467], "rise_of_the_valence_top_beyond_its_mean_slope_meV": [38, 15, 0, 13, 33], "charge_-2": {"plane": ["(1 0 0)", "(1 0 0)", null, "(0 1 0)", "(0 1 0)"], "change_in_formation_energy_meV": [-134, -46, 0, -113, -260], "mean_distance_from_H_to_its_1_nearest_O_Å": [0.996, 0.988, 0.981, 0.981, 0.981], "mean_distance_from_an_empty_site_of_In_to_its_neighbours_Å": [2.336, 2.35, 2.365, 2.385, 2.406]}}, "uniaxial_stress_along_[1 1 0]_unless_another_is_named": {"strain_%": [-1.0, 0.0, 1.0], "stress_GPa": [-1.81, 0.0, 1.74], "volume_change_per_unit_strain": 0.35, "band_gap_eV": [2.654, 2.637, 2.612], "rise_of_the_valence_top_beyond_its_mean_slope_meV": [5, 0, 3], "charge_-2": {"direction": ["[0 1 1]", null, "[1 0 -1]"], "change_in_formation_energy_meV": [-46, 0, -42], "mean_distance_from_H_to_its_1_nearest_O_Å": [0.986, 0.981, 0.981], "mean_distance_from_an_empty_site_of_In_to_its_neighbours_Å": [2.358, 2.365, 2.372]}}}, "run_times": ["HSE06 relaxation and search for lower states of the perfect supercell, in the DFT code (160 atoms): 33 s on one H200.", "HSE06 relaxation and search for lower states, in the DFT code (160 atoms): 38 s on one H200.", "HSE06 relaxations and searches for lower states under strain of the perfect supercell, in the DFT code (160 atoms): 53 s on one H100.", "HSE06 relaxations and searches for lower states under strain of the perfect supercell, in the DFT code, 4 runs (160 atoms): 56 to 111 s each on one H200.", "HSE06 relaxations and searches for lower states under strain, in the DFT code (160 atoms): 231 s on one H100.", "DD-r²SCAN relaxation and search for lower states of the perfect supercell, in the DFT code (160 atoms): 50 s on one H100.", "DD-r²SCAN relaxation and search for lower states, in the DFT code (160 atoms): 42 s on one H200.", "r²SCAN relaxation and search for lower states of the perfect supercell, in the DFT code (160 atoms): 91 s on 16 vCPUs (AMD EPYC).", "r²SCAN relaxation and search for lower states, in the DFT code (160 atoms): 72 s on 16 vCPUs (AMD EPYC)."]}